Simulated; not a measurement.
{"formula": "Fr3IBr2", "space_group": "P-3m1", "property": "Bader charges", "method": {"name": "r²SCAN+rVV10, with Bader's analysis of the density", "program": "our DFT code", "known_error": "In our tests on over 100 crystals, our DFT code's and VASP's mean charges of an element differed by 0.01 e in the median, and by about 0.3 e at most, in perchlorates, where our DFT code's match a calculation with all the electrons."}, "notes": ["A Bader charge is not an oxidation state: in a salt it's usually smaller, and in an alloy it also counts how the atoms share the space.", "Our own script averages the atoms' charges, and gives any maximum of the density on a bond between two like atoms of a non-metal or metalloid to those atoms.", "The values leave out spin–orbit coupling.", "The remaining notes are on the crystal's structure and ground state.", "Nearly all the compounds of Fr from which the hull is built are copies of like elements' compounds, so a missing competing phase is likelier than usual.", "The gap of a halide in r²SCAN+rVV10 is typically 25 to 35% too narrow, by our tests.", "With spin–orbit coupling a gap in r²SCAN+rVV10 is usually too narrow, so it needn't be nearer the real one than the gap without."], "structure": {"cell": {"a": 5.317, "c": 12.995}, "sites": [["Fr", "1a", 0, 0, 0], ["Fr", "2d", "1/3", "2/3", 0.3169], ["I", "1b", 0, 0, 0.5], ["Br", "2d", "1/3", "2/3", 0.8417]], "relaxed_in": "r²SCAN+rVV10", "starting_structure": "a guess, made by putting other elements into another crystal's structure, with its cell estimated from like compounds, by learned potentials and a fit to DFT's volumes"}, "values": {"mean_charges_e": {"Fr": 0.83, "I": -0.81, "Br": -0.84}, "mean_basin_volumes_Å3": {"Fr": 46.8, "I": 62.9, "Br": 48.8}}, "ground_state": {"method": "r²SCAN+rVV10", "program": "our DFT code", "energy_above_hull_meV_per_atom": 58, "magnetic_order": "none"}, "notes_on_the_results": {"notes": ["The basins leave out 5% of the cell, where the density is under 0.001 electrons per bohr³."]}, "run_times": {"this_property": ["Our DFT code, r²SCAN+rVV10 single point with Bader charges (6 atoms, 144 k-points): 28 s on 4 vCPUs (Intel Xeon)."]}}